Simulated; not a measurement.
{"series": "added HX (5.7 per nm², or 1/2 for each (1×1) cell of the unreconstructed face), on GaN(0001), with NH₂ on three in four of the top Ga atoms and NH₃ on the rest", "what_changes": "the halogen X", "about": "These values are gathered from the members' own records, and the series may have further members that aren't given here. A pair of members is compared in the methods that have both. The methods disagree on it if two put it in opposite orders, each by more than any stated margin, and it's otherwise too close to tell if one is within that margin. Signs are counted likewise. A percentage is null where the mean size is within the margin. Agreement between methods doesn't show that they're right.", "quantities": [{"quantity": "the mean energy of HX(g) → HX(surface, split or whole), in eV", "methods_and_checks": ["r²SCAN+rVV10, on the lowest structures that a search on learned potentials and DFT's relaxations found. A mean or a change counts from the starting surface. RPBE, rev-vdW-DF2 and HSE06 are single points on the r²SCAN+rVV10 structures and lattice, and of those only rev-vdW-DF2 has dispersion. The cell keeps the untreated lattice, so a modified layer can be strained. Energies have no zero-point, thermal or spin–orbit terms, and none is a barrier. These values haven't been checked against measurements."], "members": [{"member": "F", "note": "The added atoms lie on the surface, and break none of its back bonds. Still whole: 0 of the 6 HF. Formed, and still on the surface: 4 NH₃ and 1 NH₄⁺.", "r²SCAN+rVV10": -1.43, "RPBE": -1.25, "rev-vdW-DF2": -1.34, "HSE06": -1.29}, {"member": "Cl", "note": "Back bonds broken in the cell: 9. Added atoms that lie beneath a neighbour, other than H on N, O or a halogen: 0. Atoms other than H, N, O, S and halogens that lie over 1.2 Å from the starting places that they best match: 3 Ga (up to 4.5 Å; 3 lifted by over 1.5 Å, and at most 2.6). Still whole: 0 of the 6 HCl. New bonds to the starting surface's terminal groups aren't counted, though those can take part.", "r²SCAN+rVV10": -1.61, "RPBE": -1.15, "rev-vdW-DF2": -1.5, "HSE06": -1.43}], "agreement": {"margin": 0.03, "all methods": {"on_each_member's_sign": {"agree": 2, "disagree": 0}, "on_each_pair's_order": {"agree": 0, "disagree": 1}}, "RPBE against r²SCAN+rVV10": {"on_each_member's_sign": {"agree": 2, "disagree": 0}, "on_each_pair's_order": {"agree": 0, "disagree": 1}, "mean_difference": 0.32, "mean_absolute_difference_as_percent_of_the_mean_size": 21.1, "mean_absolute_difference_in_changes_between_members_as_percent_of_their_mean_size": 155.6}, "rev-vdW-DF2 against r²SCAN+rVV10": {"on_each_member's_sign": {"agree": 2, "disagree": 0}, "on_each_pair's_order": {"agree": 1, "disagree": 0}, "mean_difference": 0.1, "mean_absolute_difference_as_percent_of_the_mean_size": 6.6, "mean_absolute_difference_in_changes_between_members_as_percent_of_their_mean_size": 11.1}, "HSE06 against r²SCAN+rVV10": {"on_each_member's_sign": {"agree": 2, "disagree": 0}, "on_each_pair's_order": {"agree": 1, "disagree": 0}, "mean_difference": 0.16, "mean_absolute_difference_as_percent_of_the_mean_size": 10.5, "mean_absolute_difference_in_changes_between_members_as_percent_of_their_mean_size": 22.2}}}, {"quantity": "the rise of the vacuum level over the slab's inside, in eV", "methods_and_checks": [{"for": ["F"], "about": "r²SCAN+rVV10, on the lowest structures that a search on learned potentials and DFT's relaxations found. A mean or a change counts from the starting surface. RPBE, rev-vdW-DF2 and HSE06 are single points on the r²SCAN+rVV10 structures and lattice, and of those only rev-vdW-DF2 has dispersion. The cell keeps the untreated lattice, so a modified layer can be strained. Energies have no zero-point, thermal or spin–orbit terms, and none is a barrier. These values haven't been checked against measurements."}, {"for": ["Cl"], "about": "r²SCAN+rVV10, on the lowest structures that a search on learned potentials and DFT's relaxations found. A mean or a change counts from the starting surface. RPBE, rev-vdW-DF2 and HSE06 are single points on the r²SCAN+rVV10 structures and lattice, and of those only rev-vdW-DF2 has dispersion. The cell keeps the untreated lattice, so a modified layer can be strained. Energies have no zero-point, thermal or spin–orbit terms, and none is a barrier. These values haven't been checked against measurements. A rebuilt layer's shift of levels depends on the structure that its search ended in, which all the methods share. In 76 such layers a second search moved it by a mean 22% (0.24 eV) in r²SCAN+rVV10, and by up to 2 eV, with a change of sign. It moved 78 plain overlayers' shifts by a mean 4%, and seven of those by 0.05 to 0.5 eV."}], "members": [{"member": "F", "r²SCAN+rVV10": 0.36, "RPBE": 0.32, "rev-vdW-DF2": 0.32, "HSE06": 0.43}, {"member": "Cl", "r²SCAN+rVV10": 1.26, "RPBE": 1.28, "rev-vdW-DF2": 1.21, "HSE06": 1.3}], "agreement": {"margin": 0.03, "all methods": {"on_each_member's_sign": {"agree": 2, "disagree": 0}, "on_each_pair's_order": {"agree": 1, "disagree": 0}}, "RPBE against r²SCAN+rVV10": {"on_each_member's_sign": {"agree": 2, "disagree": 0}, "on_each_pair's_order": {"agree": 1, "disagree": 0}, "mean_difference": -0.01, "mean_absolute_difference_as_percent_of_the_mean_size": 3.7, "mean_absolute_difference_in_changes_between_members_as_percent_of_their_mean_size": 6.7}, "rev-vdW-DF2 against r²SCAN+rVV10": {"on_each_member's_sign": {"agree": 2, "disagree": 0}, "on_each_pair's_order": {"agree": 1, "disagree": 0}, "mean_difference": -0.045, "mean_absolute_difference_as_percent_of_the_mean_size": 5.6, "mean_absolute_difference_in_changes_between_members_as_percent_of_their_mean_size": 1.1}, "HSE06 against r²SCAN+rVV10": {"on_each_member's_sign": {"agree": 2, "disagree": 0}, "on_each_pair's_order": {"agree": 1, "disagree": 0}, "mean_difference": 0.055, "mean_absolute_difference_as_percent_of_the_mean_size": 6.8, "mean_absolute_difference_in_changes_between_members_as_percent_of_their_mean_size": 3.3}}}, {"quantity": "the energy to take off GaX₃(g), in eV", "methods_and_checks": ["r²SCAN+rVV10. Each value is one local removal from the lowest structure that a search found, with ligands from within 5 Å. What stays behind was only relaxed, so a value is an upper bound, and can jump by several eV between members with the atom that was within reach and how well its hole heals. All the methods share those structures, so their agreement doesn't make such a jump a trend in etching. None has been checked against a measurement. RPBE, rev-vdW-DF2 and HSE06 are single points on the r²SCAN+rVV10 structures and lattice, and of those only rev-vdW-DF2 has dispersion. The cell keeps the untreated lattice, so a modified layer can be strained. Energies have no zero-point, thermal or spin–orbit terms, and none is a barrier."], "members": [{"member": "F", "note": "Bonds cut: 3 Ga–N and 2 Ga–F. It had 1 of its 3 ligands, and took 2 from other atoms.", "r²SCAN+rVV10": 5.3, "RPBE": 4.65, "rev-vdW-DF2": 5.02, "HSE06": 4.92}, {"member": "Cl", "note": "Bonds cut: 4 Ga–N. It had none of its 3 ligands, and took 3 from other atoms.", "r²SCAN+rVV10": 3.99, "RPBE": 1.12, "rev-vdW-DF2": 3.49, "HSE06": 2.66}], "agreement": {"margin": 0.03, "all methods": {"on_each_member's_sign": {"agree": 2, "disagree": 0}, "on_each_pair's_order": {"agree": 1, "disagree": 0}}, "RPBE against r²SCAN+rVV10": {"on_each_member's_sign": {"agree": 2, "disagree": 0}, "on_each_pair's_order": {"agree": 1, "disagree": 0}, "mean_difference": -1.76, "mean_absolute_difference_as_percent_of_the_mean_size": 37.9, "mean_absolute_difference_in_changes_between_members_as_percent_of_their_mean_size": 169.5}, "rev-vdW-DF2 against r²SCAN+rVV10": {"on_each_member's_sign": {"agree": 2, "disagree": 0}, "on_each_pair's_order": {"agree": 1, "disagree": 0}, "mean_difference": -0.39, "mean_absolute_difference_as_percent_of_the_mean_size": 8.4, "mean_absolute_difference_in_changes_between_members_as_percent_of_their_mean_size": 16.8}, "HSE06 against r²SCAN+rVV10": {"on_each_member's_sign": {"agree": 2, "disagree": 0}, "on_each_pair's_order": {"agree": 1, "disagree": 0}, "mean_difference": -0.855, "mean_absolute_difference_as_percent_of_the_mean_size": 18.4, "mean_absolute_difference_in_changes_between_members_as_percent_of_their_mean_size": 72.5}}}, {"quantity": "the energy to take off NH₃(g), in eV", "methods_and_checks": ["r²SCAN+rVV10. Each value is one local removal from the lowest structure that a search found, with ligands from within 5 Å. What stays behind was only relaxed, so a value is an upper bound, and can jump by several eV between members with the atom that was within reach and how well its hole heals. All the methods share those structures, so their agreement doesn't make such a jump a trend in etching. None has been checked against a measurement. RPBE, rev-vdW-DF2 and HSE06 are single points on the r²SCAN+rVV10 structures and lattice, and of those only rev-vdW-DF2 has dispersion. The cell keeps the untreated lattice, so a modified layer can be strained. Energies have no zero-point, thermal or spin–orbit terms, and none is a barrier."], "members": [{"member": "F", "note": "Bonds cut: none. It had 3 of its 3 ligands already.", "r²SCAN+rVV10": 0.42, "RPBE": 0.08, "rev-vdW-DF2": 0.37, "HSE06": 0.22}, {"member": "Cl", "note": "Bonds cut: 2 Ga–N and 1 N–H. It had 2 of its 3 ligands, and took 1 from other atoms.", "r²SCAN+rVV10": 2.02, "RPBE": 0.76, "rev-vdW-DF2": 1.83, "HSE06": 1.45}], "agreement": {"margin": 0.03, "all methods": {"on_each_member's_sign": {"agree": 2, "disagree": 0}, "on_each_pair's_order": {"agree": 1, "disagree": 0}}, "RPBE against r²SCAN+rVV10": {"on_each_member's_sign": {"agree": 2, "disagree": 0}, "on_each_pair's_order": {"agree": 1, "disagree": 0}, "mean_difference": -0.8, "mean_absolute_difference_as_percent_of_the_mean_size": 65.6, "mean_absolute_difference_in_changes_between_members_as_percent_of_their_mean_size": 57.5}, "rev-vdW-DF2 against r²SCAN+rVV10": {"on_each_member's_sign": {"agree": 2, "disagree": 0}, "on_each_pair's_order": {"agree": 1, "disagree": 0}, "mean_difference": -0.12, "mean_absolute_difference_as_percent_of_the_mean_size": 9.8, "mean_absolute_difference_in_changes_between_members_as_percent_of_their_mean_size": 8.7}, "HSE06 against r²SCAN+rVV10": {"on_each_member's_sign": {"agree": 2, "disagree": 0}, "on_each_pair's_order": {"agree": 1, "disagree": 0}, "mean_difference": -0.385, "mean_absolute_difference_as_percent_of_the_mean_size": 31.6, "mean_absolute_difference_in_changes_between_members_as_percent_of_their_mean_size": 23.1}}}]}